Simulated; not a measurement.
{"material": "P-4m2 AlInP₂(112) [zincblende (110)] on P-4m2 CdZnTe₂(100) [zincblende (110)]", "family": "junctions of semiconductors and insulators", "design": {"substrate": "CdZnTe2", "film": "AlInP2", "fit": 1}, "method": "One abrupt interface between two stoichiometric slabs in vacuum, at 0 K, with the film strained to the substrate. Indices are on the axes of each space group's standard setting. Each crystal was relaxed beforehand in r²SCAN+rVV10 in VASP. The learned potential PET-MAD ranked its faces and endings, and with D3 chose the arrangement, and but for magnetic metals and some other magnets set the film's thinning and inner displacements and each slab's far face, which DFT holds as they are. r²SCAN+rVV10 in our DFT code (PAW, 480 eV, dipole correction) relaxed up to 6 Å on each side of the interface, and the same atoms of each slab alone, for up to three pairs of endings. The values are those of the pair with the highest work of separation less the cost of its two cuts, which is the potential's less what the bare slabs gain in DFT. Band edges are those of the unstrained bulk crystals in HSE06, plus any spin–orbit shift from r²SCAN in VASP, lined up by the atoms' potentials in each slab's middle, and followed to the interface along any field there.", "check_against_measurements": {"summary": "The valence offsets were compared with published measurements on 103 pairs, whatever face was measured, and the conduction offsets on 40, many of them derived from measured gaps. They were 0.91 and 0.93 eV off (root mean square). Half of the valence offsets were within 0.38 eV, but 19 missed by over 1 eV, and the worst by 3.9 eV. Sorted afterwards, those with a face that is said to be made neutral by a partly filled plane, or with a warning of a field, did no better than predicting no change, and those with a gap of over 6 eV were about 1.2 eV off. The work and the dipole are unchecked. About a fifth of the library was added after this comparison: most of its magnets, ordered alloys and semimetals, every crystal of over 24 atoms, and those with Pr, Nd or a noble gas.", "properties": {"valence offset": {"bar": "missed, with a mean error in a change of 0.92 eV, against a bar of 0.35 and 1.76 for predicting no change", "least_change_taken_as_resolved": "0.95 eV"}, "conduction offset": {"bar": "missed, with a mean error in a change of 0.70 eV, against a bar of 0.35 and 1.42 for predicting no change", "least_change_taken_as_resolved": "0.95 eV"}}}, "warnings": ["Under this face, CdZnTe₂'s ordered cell has planes with unlike shares of Cd and Zn, where a random alloy's are alike. So its bare levels and the values belong to this ordering and ending, and needn't be the alloy's.", "CdZnTe₂ is a small ordered cell, which stands for a crystal whose mixed atoms are usually disordered. Its gap and band edges may differ from a random one's by a few tenths of an eV.", "AlInP₂ is a small ordered cell, which stands for a crystal whose mixed atoms are usually disordered. Its gap and band edges may differ from a random one's by a few tenths of an eV.", "Nothing tests how far the two crystals would react in time, or whether this interface could be grown. Other faces, endings or oxygen contents can give very different values."], "caution": "Some of these results are doubtful; see the notes after them.", "substrate": {"formula": "CdZnTe2", "space_group": "P-4m2", "lattice_lengths_A": [4.431, 4.431, 6.381], "face": "(100)", "cells_in_the_ending": 1, "outer_planes_before_relaxing": "CdTe, ZnTe at 2.2 Å", "on_the_relaxed_bare_face": "each element's outermost atom lies at a depth of 0.0 Å for Te, 0.7 Å for Cd and 2.3 Å for Zn", "hse06_gap_eV": 1.53, "r2scan_rvv10_gap_without_spin_orbit_coupling_eV": 1.36, "spin_orbit_coupling_included": true, "bare_ionisation_energy_eV": 5.32, "bare_electron_affinity_eV": 3.79}, "film": {"formula": "AlInP2", "space_group": "P-4m2", "lattice_lengths_A": [4.0, 4.0, 5.688], "face": "(112)", "cells_in_the_ending": 1, "outer_planes_before_relaxing": "AlInP₂, AlInP₂ at 2.1 Å", "on_the_relaxed_bare_face": "each element's outermost atom lies at a depth of 0.0 Å for P, 0.7 Å for In and 0.8 Å for Al", "note": "The lattice lengths are the unstrained crystal's, and the bare levels the strained film's.", "hse06_gap_eV": 2.19, "r2scan_rvv10_gap_without_spin_orbit_coupling_eV": 1.84, "spin_orbit_coupling_included": true, "bare_ionisation_energy_eV": 5.7, "bare_electron_affinity_eV": 3.51}, "fit": "2 cells of AlInP₂(112) on 3 of CdZnTe₂(100), with [11-1] along [011], in 84.8 Å² and 132 atoms; the film is strained by −2.5% and −4.2% in the plane and +2.6% along its normal", "values": {"valence_offset_eV": -0.26, "conduction_offset_eV": 0.4, "work_of_separation_J_per_m2": 0.47, "shortest_distance_across_A": 2.49, "interface_dipole_eV": 0.12, "alignment": "straddling (type I), with the lower conduction edge in CdZnTe₂ and the higher valence edge in CdZnTe₂"}, "standard_errors": {"work_of_separation_J_per_m2": 0.02, "valence_offset_eV": 0.19, "conduction_offset_eV": 0.19, "interface_dipole_eV": 0.14, "shortest_distance_across_A": 0.09}, "definitions": {"valence_offset_eV": "The film's valence edge less the substrate's.", "conduction_offset_eV": "The film's conduction edge less the substrate's.", "work_of_separation_J_per_m2": "The energy to part the interface into two relaxed slabs, with the film still strained.", "shortest_distance_across_A": "The shortest distance between an atom of the substrate and one of the film.", "interface_dipole_eV": "How far joining raises the film's levels against the substrate's, from where a common vacuum level puts them.", "standard_errors": "Rough allowances for tied endings, a field in a slab, charge in r²SCAN's bands or a semimetal's gap on the k-mesh. They aren't statistical, and leave out the method's own error."}, "search": ["the learned potential PET-MAD, with D3's dispersion, relaxed 32 placings of 2 pairs of endings, and has a work of separation of 0.46 J/m² for this one", "CdZnTe₂ ends, before relaxing and in one cell of its face, in CdTe, ZnTe at 2.2 Å", "AlInP₂ ends, before relaxing and in one cell of its face, in AlInP₂, AlInP₂ at 2.1 Å", "CdZnTe₂'s indices are on its ordered cell's axes, and its (100) is the (110) face of its parent zincblende", "AlInP₂'s indices are on its ordered cell's axes, and its (112) is the (110) face of its parent zincblende"], "other_endings": ["in the same DFT with CdZnTe₂ ending in ZnTe, CdTe at 2.2 Å, which ranks 0.04 J/m² behind: valence offset +0.13 eV, conduction offset +0.79 eV, dipole +0.40 eV and work of separation 0.42 J/m², with a bare ionisation energy of 5.42 eV for CdZnTe₂ and P–Zn nearest across (its joined cell's furthest atom, of Te, moved 1.40 Å; less sure, for a rearranged joined cell)", "another pair of endings ties with the first, in this ranking or in the potential's alone, so its values could have come first"], "bonding": "shortest distance across 2.49 Å (P–Cd, the film's atom first); contacts within 1.17 times their covalent radii and 0.7 Å of both atoms' shortest: P–Cd 3.5 per nm² at 2.49–2.84 Å, P–Te 1.2 per nm² at 2.50 Å, Al–Cd 1.2 per nm² at 2.57 Å, Al–Te 1.2 per nm² at 2.73 Å, In–Te 1.2 per nm² at 2.84 Å, In–Cd 1.2 per nm² at 3.19 Å", "structure": {"cell_A": [[4.431, 6.381, 0.0], [-8.861, 6.381, 0.0], [0.0, 0.0, 53.76]], "symbols": "Zn Te Cd Te Zn Te Cd Te Zn Te Cd Te Zn Te Cd Te Zn Te Cd Te Zn Te Cd Te Zn Te Cd Te Zn Te Cd Te Zn Te Cd Te Zn Te Cd Te Zn Te Cd Te Zn Te Cd Te Zn Te Cd Te Zn Te Cd Te Zn Te Cd Te P In Al P P In Al P P In Al P P In Al P P In Al P P In Al P P In Al P P In Al P P In Al P P In Al P P In Al P P In Al P P In Al P P In Al P P In Al P P In Al P P In Al P P In Al P", "substrate_atoms": 60, "positions_from_the_learned_potential_A": [[-2.22, 9.16, 8.06], [-4.43, 8.03, 7.27], [-4.43, 6.47, 9.61], [-2.22, 11.1, 9.78], [-2.22, 9.57, 11.94], [-4.43, 8.11, 11.94], [-4.43, 6.38, 14.15], [-2.22, 11.03, 14.15], [-2.22, 9.57, 16.37], [-4.43, 8.11, 16.37], [-4.43, 6.38, 18.58], [-2.22, 11.03, 18.58], [-2.22, 9.57, 20.8], [-4.43, 8.11, 20.8], [-4.46, 6.33, 22.95], [-2.22, 10.99, 23.08], [-2.16, 9.39, 25.24], [-4.45, 8.11, 25.11], [-4.56, 6.71, 27.48], [-6.7, 4.88, 27.15], [-6.65, 9.16, 8.06], [-0.0, 1.64, 7.27], [0.0, 0.09, 9.61], [2.21, 4.72, 9.78], [2.22, 3.19, 11.94], [0.0, 1.73, 11.94], [0.0, 0.0, 14.15], [2.22, 4.65, 14.15], [2.22, 3.19, 16.37], [0.0, 1.73, 16.37], [0.0, 0.0, 18.58], [2.22, 4.65, 18.58], [2.22, 3.19, 20.8], [0.0, 1.73, 20.8], [-8.81, 6.44, 23.08], [2.24, 4.76, 22.92], [-6.57, 9.66, 25.07], [-0.01, 1.94, 25.2], [-0.1, 1.14, 27.88], [2.78, 4.91, 27.09], [-2.22, 2.78, 8.06], [-0.0, 8.03, 7.27], [0.0, 6.47, 9.61], [-2.22, 4.72, 9.78], [-2.22, 3.19, 11.94], [-0.0, 8.11, 11.94], [0.0, 6.38, 14.15], [-2.22, 4.65, 14.15], [-2.22, 3.19, 16.37], [-0.0, 8.11, 16.37], [0.0, 6.38, 18.58], [-2.22, 4.65, 18.58], [-2.22, 3.19, 20.8], [-0.0, 8.11, 20.8], [-0.03, 6.42, 23.03], [-2.24, 4.67, 22.96], [-2.36, 3.13, 25.09], [0.0, 7.92, 25.41], [0.16, 5.64, 27.29], [-2.53, 4.79, 27.19], [-4.91, 7.7, 46.49], [-0.25, 6.85, 45.75], [-6.86, 6.75, 45.73], [-2.44, 10.91, 46.29], [-3.85, 4.55, 44.18], [-3.92, 7.05, 44.22], [-1.64, 10.24, 44.17], [-1.59, 7.9, 43.95], [-2.75, 10.95, 42.17], [-2.77, 3.87, 42.01], [-0.53, 7.03, 42.02], [-4.85, 7.87, 41.98], [-1.65, 7.77, 40.09], [-1.68, 10.26, 39.99], [-3.86, 7.05, 39.99], [-3.78, 4.71, 39.89], [-4.97, 7.78, 38.03], [-0.57, 7.08, 37.93], [-2.75, 3.87, 37.93], [-2.66, 11.1, 37.83], [-3.86, 4.6, 35.97], [-3.89, 7.09, 35.87], [-1.63, 10.26, 35.87], [-1.55, 7.92, 35.77], [-2.67, 10.93, 33.86], [-2.82, 3.92, 33.77], [-0.53, 7.09, 33.86], [-4.87, 7.91, 33.7], [-1.71, 7.8, 31.92], [-1.64, 10.27, 31.59], [-3.92, 7.06, 31.7], [-3.73, 4.73, 31.52], [-5.03, 7.72, 29.72], [-0.24, 6.82, 30.23], [-2.44, 3.82, 29.72], [-2.91, 11.18, 29.59], [-0.48, 4.51, 46.49], [-4.69, 10.04, 45.75], [-2.43, 3.56, 45.73], [1.99, 7.72, 46.29], [0.58, 1.36, 44.18], [0.51, 3.86, 44.22], [2.79, 7.04, 44.17], [2.84, 4.71, 43.95], [1.68, 7.76, 42.17], [-7.2, 7.06, 42.01], [-4.96, 10.22, 42.02], [-0.42, 4.68, 41.98], [2.78, 4.58, 40.09], [2.75, 7.07, 39.99], [0.57, 3.86, 39.99], [0.65, 1.52, 39.89], [-0.54, 4.59, 38.03], [-5.0, 10.27, 37.93], [-7.18, 7.06, 37.93], [1.77, 7.91, 37.83], [0.57, 1.41, 35.97], [0.54, 3.9, 35.87], [2.8, 7.07, 35.87], [2.88, 4.73, 35.77], [1.68, 7.8, 33.9], [-7.19, 7.03, 33.88], [-4.9, 10.26, 33.82], [-0.48, 4.77, 33.75], [2.88, 4.64, 31.87], [2.75, 7.14, 31.7], [0.68, 3.89, 31.91], [0.65, 1.58, 31.83], [-0.19, 4.38, 29.81], [-5.24, 10.2, 29.58], [-7.31, 7.17, 29.83], [1.83, 7.9, 29.42]], "relaxed_positions_A": [[-2.22, 9.16, 8.06], [-4.43, 8.03, 7.27], [-4.43, 6.47, 9.61], [-2.22, 11.1, 9.78], [-2.22, 9.57, 11.94], [-4.43, 8.11, 11.94], [-4.43, 6.38, 14.15], [-2.22, 11.03, 14.15], [-2.22, 9.57, 16.37], [-4.43, 8.11, 16.37], [-4.43, 6.38, 18.58], [-2.22, 11.03, 18.58], [-2.22, 9.57, 20.8], [-4.43, 8.11, 20.8], [-4.48, 6.33, 22.95], [-2.23, 10.98, 23.09], [-2.16, 9.37, 25.25], [-4.46, 8.11, 25.11], [-4.54, 6.72, 27.49], [-6.65, 4.85, 27.2], [-6.65, 9.16, 8.06], [-0.0, 1.64, 7.27], [0.0, 0.09, 9.61], [2.21, 4.72, 9.78], [2.22, 3.19, 11.94], [0.0, 1.73, 11.94], [0.0, 0.0, 14.15], [2.22, 4.65, 14.15], [2.22, 3.19, 16.37], [0.0, 1.73, 16.37], [0.0, 0.0, 18.58], [2.22, 4.65, 18.58], [2.22, 3.19, 20.8], [0.0, 1.73, 20.8], [-8.82, 6.44, 23.09], [2.23, 4.76, 22.91], [-6.59, 9.66, 25.07], [-0.01, 1.94, 25.21], [-0.18, 1.21, 27.93], [2.8, 4.92, 27.07], [-2.22, 2.78, 8.06], [-0.0, 8.03, 7.27], [0.0, 6.47, 9.61], [-2.22, 4.72, 9.78], [-2.22, 3.19, 11.94], [0.0, 8.11, 11.94], [0.0, 6.38, 14.15], [-2.22, 4.65, 14.15], [-2.22, 3.19, 16.37], [0.0, 8.11, 16.37], [0.0, 6.38, 18.58], [-2.22, 4.65, 18.58], [-2.22, 3.19, 20.8], [0.0, 8.11, 20.8], [-0.03, 6.42, 23.04], [-2.24, 4.67, 22.95], [-2.37, 3.13, 25.08], [0.01, 7.9, 25.42], [0.16, 5.57, 27.28], [-2.53, 4.79, 27.18], [-4.9, 7.7, 46.51], [-0.24, 6.85, 45.77], [-6.85, 6.75, 45.74], [-2.43, 10.91, 46.31], [-3.84, 4.55, 44.19], [-3.91, 7.05, 44.23], [-1.63, 10.23, 44.18], [-1.58, 7.9, 43.97], [-2.74, 10.95, 42.18], [-2.76, 3.87, 42.02], [-0.52, 7.02, 42.03], [-4.84, 7.87, 41.99], [-1.64, 7.77, 40.1], [-1.67, 10.26, 40.0], [-3.85, 7.05, 40.0], [-3.77, 4.71, 39.9], [-4.96, 7.78, 38.05], [-0.56, 7.08, 37.95], [-2.74, 3.87, 37.95], [-2.65, 11.1, 37.85], [-3.85, 4.6, 35.99], [-3.88, 7.09, 35.89], [-1.62, 10.26, 35.89], [-1.54, 7.92, 35.79], [-2.66, 10.93, 33.86], [-2.82, 3.91, 33.78], [-0.52, 7.08, 33.86], [-4.86, 7.92, 33.71], [-1.69, 7.79, 31.92], [-1.64, 10.27, 31.6], [-3.92, 7.07, 31.71], [-3.73, 4.74, 31.54], [-5.01, 7.73, 29.72], [-0.24, 6.84, 30.17], [-2.44, 3.84, 29.74], [-2.91, 11.17, 29.6], [-0.47, 4.51, 46.51], [-4.67, 10.04, 45.77], [-2.42, 3.56, 45.74], [2.0, 7.72, 46.31], [0.59, 1.36, 44.19], [0.53, 3.86, 44.23], [2.8, 7.04, 44.18], [2.86, 4.71, 43.97], [1.69, 7.76, 42.18], [-7.19, 7.06, 42.02], [-4.95, 10.22, 42.03], [-0.41, 4.68, 41.99], [2.79, 4.58, 40.1], [2.76, 7.07, 40.0], [0.58, 3.86, 40.0], [0.66, 1.52, 39.9], [-0.53, 4.59, 38.05], [-4.99, 10.27, 37.95], [-7.17, 7.06, 37.95], [1.78, 7.91, 37.85], [0.58, 1.41, 35.99], [0.55, 3.9, 35.89], [2.81, 7.07, 35.89], [2.89, 4.73, 35.79], [1.69, 7.79, 33.9], [-7.19, 7.03, 33.88], [-4.9, 10.26, 33.82], [-0.47, 4.75, 33.77], [2.88, 4.63, 31.87], [2.75, 7.14, 31.69], [0.68, 3.9, 31.9], [0.66, 1.57, 31.82], [-0.18, 4.39, 29.79], [-5.25, 10.2, 29.56], [-7.31, 7.18, 29.79], [1.84, 7.93, 29.4]], "largest_force_eV_per_A": 0.033}, "notes_on_the_results": {"warnings": ["The joined cell has rearranged, moving an atom of Cd in CdZnTe₂ by 1.3 Å, and another search could end elsewhere."]}, "run_times": ["structure search with the learned potential PET-MAD and D3 (132 atoms): 197 s on 16 vCPUs (AMD EPYC).", "r²SCAN+rVV10 potentials and edges of a bulk crystal in our DFT code, 2 runs (4 atoms): 5 s each on 16 vCPUs (AMD EPYC).", "HSE06 band edges of a bulk crystal in our DFT code, 2 runs (4 atoms): 7 to 8 s each on 16 vCPUs (AMD EPYC).", "r²SCAN+rVV10 relaxation of a slab in our DFT code, 5 runs (60 to 132 atoms): 32 to 143 s each on 16 vCPUs (AMD EPYC, Intel Xeon).", "r²SCAN+rVV10 single point of a slab in our DFT code, 5 runs (60 to 132 atoms): 23 to 135 s each on 16 vCPUs (AMD EPYC)."]}